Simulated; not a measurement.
{"formula": "Fr2CdS2", "space_group": "Ibam", "property": "Bader charges", "method": {"name": "r²SCAN+rVV10, with Bader's analysis of the density", "program": "our DFT code", "known_error": "In our tests on over 100 crystals, our DFT code's and VASP's mean charges of an element differed by 0.01 e in the median, and by about 0.3 e at most, in perchlorates, where our DFT code's match a calculation with all the electrons."}, "notes": ["A Bader charge is not an oxidation state: in a salt it's usually smaller, and in an alloy it also counts how the atoms share the space.", "Our own script averages the atoms' charges, and gives any maximum of the density on a bond between two like atoms of a non-metal or metalloid to those atoms.", "The values leave out spin–orbit coupling.", "The remaining notes are on the crystal's structure and ground state.", "Nearly all the compounds of Fr from which the hull is built are copies of like elements' compounds, so a missing competing phase is likelier than usual.", "The gap in r²SCAN+rVV10 is typically 20 to 30% too narrow, by our tests."], "values": {"mean_charges_e": {"Fr": 0.79, "Cd": 0.82, "S": -1.2}, "mean_basin_volumes_Å3": {"Fr": 43.6, "Cd": 18.6, "S": 36.1}}, "structure": {"cell": {"a": 7.433, "b": 14.198, "c": 6.763}, "sites": [["Fr", "8j", 0.1625, 0.35, 0], ["Cd", "4a", 0, 0, 0.25], ["S", "8j", 0.1837, 0.0976, 0]], "relaxed_in": "r²SCAN+rVV10", "starting_structure": "a guess, made by putting other elements into another crystal's structure, with its cell estimated from like compounds, by learned potentials and a fit to DFT's volumes"}, "ground_state": {"method": "r²SCAN+rVV10", "program": "our DFT code", "energy_above_hull_meV_per_atom": 0, "magnetic_order": "none"}, "run_times": {"this_property": ["Our DFT code, r²SCAN+rVV10 single point with Bader charges (10 atoms, 120 k-points): 67 s on 4 vCPUs (Intel Xeon)."]}}